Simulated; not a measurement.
{"formula": "LaPd3In2", "space_group": "Pnma", "property": "Bader charges", "method": {"name": "r²SCAN, with Bader's analysis of the density", "program": "our DFT code", "known_error": "In our tests on over 100 crystals, our DFT code's and VASP's mean charges of an element differed by 0.01 e in the median, and by about 0.3 e at most, in perchlorates, where our DFT code's match a calculation with all the electrons."}, "notes": ["Sites are numbered by element in the order of the structure's list, and are given only where an element's atoms differ by 0.05 e or more.", "A Bader charge is not an oxidation state: in a salt it's usually smaller, and in an alloy it also counts how the atoms share the space.", "Our own script averages the atoms' charges, and gives any maximum of the density on a bond between two like atoms of a non-metal or metalloid to those atoms.", "Electrons between the atoms, as in an electride, count as an atom's unless the density has a maximum there."], "structure": {"cell": {"a": 10.329, "b": 4.677, "c": 10.012}, "sites": [["La", "4c", 0.2317, 0.25, 0.0578], ["Pd", "4c", 0.1171, 0.25, 0.3567], ["Pd", "4c", 0.2432, 0.25, 0.7647], ["Pd", "4c", 0.4757, 0.25, 0.6069], ["In", "4c", 0.0157, 0.25, 0.6185], ["In", "4c", 0.3947, 0.25, 0.3435]], "relaxed_in": "r²SCAN", "starting_structure": "a guess, made by putting other elements into another crystal's structure, and relaxing or resizing it with learned potentials"}, "values": {"mean_charges_e": {"La": 1.53, "Pd": -0.74, "In": 0.35}, "charges_of_unlike_sites_e": {"Pd1": -0.77, "Pd2": -0.75, "Pd3": -0.72}, "mean_basin_volumes_Å3": {"La": 21.1, "Pd": 20.6, "In": 19.1}}, "ground_state": {"method": "r²SCAN", "program": "our DFT code", "energy_above_hull_meV_per_atom": 0, "magnetic_order": "none"}, "run_times": {"this_property": ["Our DFT code, r²SCAN single point with Bader charges (24 atoms, 192 k-points): 56 s on 16 vCPUs (Intel Xeon)."]}}